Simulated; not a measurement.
{"formula": "Ta7Te12", "space_group": "C2/m", "property": "plasma frequency and Fermi velocity", "method": {"name": "r²SCAN+rVV10", "program": "The DFT code and BoltzTraP2 26.3.1", "known_error": "In our tests on 28 metals, its plasma frequencies missed the measured ones by 13% in the median and were mostly too high, most of all in the magnets Fe and FeSn, at 1.7 and 2.6 times the measured."}, "notes": ["BoltzTraP2 interpolated the bands from 130 irreducible k-points. The sums over the Fermi surface are at 300 K, without spin–orbit coupling. The plasma frequency is Drude's, unscreened. All electrons are taken to have one mean free path λ, which isn't calculated. Correlations that make electrons heavier are left out.", "These are the figures of the magnetic order that is given, and can change much with that order.", "The remaining notes are on the crystal's structure and ground state.", "The magnetic orders were compared without spin–orbit coupling, which is strong on Ta, and can change which is lowest.", "r²SCAN+rVV10 can give a metal moments that are too large, or that the real one lacks, and can choose the wrong order."], "caution": "The crystal's structure or ground state is in some doubt; see the notes after the results.", "structure": {"cell": {"a": 6.393, "b": 11.073, "c": 14.142, "beta": 98.66}, "sites": [["Ta", "2a", 0, 0, 0], ["Ta", "4i", 0.0826, 0, 0.2481], ["Ta", "8j", 0.0835, 0.3333, 0.2503], ["Te", "4i", 0.2052, 0, 0.6213], ["Te", "4i", 0.3003, 0, 0.8795], ["Te", "8j", 0.2105, 0.1702, 0.1205], ["Te", "8j", 0.208, 0.3343, 0.6213]], "relaxed_in": "r²SCAN+rVV10", "starting_structure": "a guess, made by putting other elements into another crystal's structure, and relaxing or resizing it with learned potentials"}, "values": {"plasma_frequency_eV": 2.1, "rms_fermi_velocity_1e5_m_per_s": 3.19, "resistivity_times_mean_free_path_1e-16_ohm_m2": 36.6, "lowest_plasma_frequency_eV": 1.14, "highest_plasma_frequency_eV": 2.44, "resistivity_times_mean_free_path_along_best_axis_1e-16_ohm_m2": 26.6, "resistivity_times_mean_free_path_along_worst_axis_1e-16_ohm_m2": 146, "spin_polarisation_of_current_percent": 26}, "ground_state": {"method": "r²SCAN+rVV10", "program": "dft", "energy_above_hull_meV_per_atom": 66, "magnetic_order": "ferromagnetic", "kind_of_order_is_decided_in_this_method": false}, "notes_on_the_results": {"notes": ["The plasma frequency is 2.44 eV along a, 2.44 along b and 1.14 normal to the ab plane, with a root mean square of 2.10.", "The resistivity times λ is 26.6 × 10⁻¹⁶ Ω m² along b, 26.6 along a and 146 normal to the ab plane, with a harmonic mean of 36.6.", "The mean plasma frequency is 1.66 eV for the majority spin and 1.28 eV for the minority spin, which add in squares. In these sums the two spins have 0.27 and 0.16 states per eV and atom, with root-mean-square velocities of 3.21 and 3.16 × 10⁵ m/s. With one relaxation time, the current's spin polarisation is 26%, in favour of the majority spin.", "The remaining notes are on the crystal's structure and ground state.", "The magnetic order is undecided, since the lowest states are too close to rank with confidence."]}, "run_times": {"this_property": ["r²SCAN+rVV10 single point with band energies, 3 runs (19 atoms, 256 k-points, spin-polarised): from 73 s (bands at 55 k-points) to 3.8 min (bands at 320 k-points) on 16 vCPUs (AMD EPYC), summing to 6.9 min.", "BoltzTraP2, band interpolation and Boltzmann transport, 2 runs (19 atoms, 13 bands): 4 s (55 irreducible k-points) and 4 s (130 irreducible k-points) on 4 vCPUs (AMD EPYC).", "Together these used 1.9 vCPU-hours."]}}